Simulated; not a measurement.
{"series": "Ordered monolayers: R = 12,12,12-trifluorododecyl; bare anatase TiO₂(101); 3.45 molecules per nm²", "what_changes": "the head", "about": "These values are gathered from the members' own records, and the series may have further members that aren't given here. A pair of members is compared in the methods that have both. The methods disagree on it if two put it in opposite orders, each by more than any stated margin, and it's otherwise too close to tell if one is within that margin. Signs are counted likewise. A percentage is null where the mean size is within the margin. Agreement between methods doesn't show that they're right.", "quantities": [{"quantity": "the energy of the equation, per molecule, in eV", "methods_and_checks": ["Plane-wave PAW DFT in VASP 6.6.1, at 0 K with no vibrations. rev-vdW-DF2 relaxed the structures, and r²SCAN+rVV10, optB88-vdW and BEEF-vdW are single points on those. These calculations missed our marks against measured monolayers, as their changes of work function are off by 69 to 87%, mostly too negative, and their energies are unchecked. A second, harder search of 55 random layers found a packing over 0.1 eV lower for 3 of them, by up to 0.3 eV (16%). It moved their changes of work function, which depend strongly on the packing, by about 0.14 eV (12%) on average, and by up to 1.6 eV."], "members": [{"member": "R–COOH → RCOO* + H*", "rev-vdW-DF2": -2.24, "r²SCAN+rVV10": -2.41, "optB88-vdW": -2.78, "BEEF-vdW": -1.88}, {"member": "R–PO(OH)₂ → RPO₃H* + H*", "rev-vdW-DF2": -3.07, "r²SCAN+rVV10": -3.33, "optB88-vdW": -3.67, "BEEF-vdW": -2.42}, {"member": "R–SH → RS* + H*", "note": "Protons moved as it relaxed. In each cell the molecules have given none to the face, where by the equation they give 2. The values are of the relaxed structure.", "rev-vdW-DF2": -1.71, "r²SCAN+rVV10": -1.77, "optB88-vdW": -2.21, "BEEF-vdW": -1.41}], "agreement": {"margin": 0.1, "all methods": {"on_each_member's_sign": {"agree": 3, "disagree": 0}, "on_each_pair's_order": {"agree": 3, "disagree": 0}}, "r²SCAN+rVV10 against rev-vdW-DF2": {"on_each_member's_sign": {"agree": 3, "disagree": 0}, "on_each_pair's_order": {"agree": 3, "disagree": 0}, "mean_difference": -0.163, "mean_absolute_difference_as_percent_of_the_mean_size": 7.0, "mean_absolute_difference_in_changes_between_members_as_percent_of_their_mean_size": 14.7}, "optB88-vdW against rev-vdW-DF2": {"on_each_member's_sign": {"agree": 3, "disagree": 0}, "on_each_pair's_order": {"agree": 3, "disagree": 0}, "mean_difference": -0.547, "mean_absolute_difference_as_percent_of_the_mean_size": 23.4, "mean_absolute_difference_in_changes_between_members_as_percent_of_their_mean_size": 7.4}, "BEEF-vdW against rev-vdW-DF2": {"on_each_member's_sign": {"agree": 3, "disagree": 0}, "on_each_pair's_order": {"agree": 3, "disagree": 0}, "mean_difference": 0.437, "mean_absolute_difference_as_percent_of_the_mean_size": 18.7, "mean_absolute_difference_in_changes_between_members_as_percent_of_their_mean_size": 25.7}}}, {"quantity": "the change of work function, in eV", "methods_and_checks": ["Plane-wave PAW DFT in VASP 6.6.1, at 0 K with no vibrations. rev-vdW-DF2 relaxed the structures, and r²SCAN+rVV10, optB88-vdW and BEEF-vdW are single points on those. These calculations missed our marks against measured monolayers, as their changes of work function are off by 69 to 87%, mostly too negative, and their energies are unchecked. A second, harder search of 55 random layers found a packing over 0.1 eV lower for 3 of them, by up to 0.3 eV (16%). It moved their changes of work function, which depend strongly on the packing, by about 0.14 eV (12%) on average, and by up to 1.6 eV."], "members": [{"member": "R–COOH → RCOO* + H*", "rev-vdW-DF2": -0.36, "r²SCAN+rVV10": -0.33, "optB88-vdW": -0.35, "BEEF-vdW": -0.26}, {"member": "R–PO(OH)₂ → RPO₃H* + H*", "rev-vdW-DF2": -0.02, "r²SCAN+rVV10": 0.03, "optB88-vdW": -0.01, "BEEF-vdW": 0.06}, {"member": "R–SH → RS* + H*", "note": "Protons moved as it relaxed. In each cell the molecules have given none to the face, where by the equation they give 2. The values are of the relaxed structure.", "rev-vdW-DF2": -0.37, "r²SCAN+rVV10": -0.39, "optB88-vdW": -0.37, "BEEF-vdW": -0.36}], "agreement": {"margin": 0.3, "all methods": {"on_each_member's_sign": {"agree": 1, "disagree": 0, "too_close_to_tell": 2}, "on_each_pair's_order": {"agree": 2, "disagree": 0, "too_close_to_tell": 1}}, "r²SCAN+rVV10 against rev-vdW-DF2": {"on_each_member's_sign": {"agree": 2, "disagree": 0, "too_close_to_tell": 1}, "on_each_pair's_order": {"agree": 2, "disagree": 0, "too_close_to_tell": 1}, "mean_difference": 0.02, "mean_absolute_difference_as_percent_of_the_mean_size": null, "mean_absolute_difference_in_changes_between_members_as_percent_of_their_mean_size": null}, "optB88-vdW against rev-vdW-DF2": {"on_each_member's_sign": {"agree": 2, "disagree": 0, "too_close_to_tell": 1}, "on_each_pair's_order": {"agree": 2, "disagree": 0, "too_close_to_tell": 1}, "mean_difference": 0.00667, "mean_absolute_difference_as_percent_of_the_mean_size": null, "mean_absolute_difference_in_changes_between_members_as_percent_of_their_mean_size": null}, "BEEF-vdW against rev-vdW-DF2": {"on_each_member's_sign": {"agree": 1, "disagree": 0, "too_close_to_tell": 2}, "on_each_pair's_order": {"agree": 2, "disagree": 0, "too_close_to_tell": 1}, "mean_difference": 0.0633, "mean_absolute_difference_as_percent_of_the_mean_size": null, "mean_absolute_difference_in_changes_between_members_as_percent_of_their_mean_size": null}}}]}